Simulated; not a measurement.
{"property": "local vibrational modes of a defect", "host": "rock-salt MgO", "formula": "MgO", "defect": "B on a site of Mg paired with N on a site of O", "symbol": "B_Mg–N_O", "charge": "-2", "space_group_of_the_host": "Fm-3m", "series": ["Local modes of N on a site of O paired with another defect, in rock-salt MgO", "Local modes of B_Mg–N_O in rock-salt MgO, by charge", "Local modes of B_Mg–N_O(-2) across hosts"], "method": "Every value is calculated by DFT, and not measured, in the plane-wave PAW program VASP 6.6.1, and is in the meta-GGA r²SCAN unless it's under another method's name. The cell has 78 sites, on the lattice of r²SCAN in our DFT code, with one mean-value k-point, a cutoff of 500 eV and the PAW files B_GW, Mg, N_GW_new and O_GW_new. Its charge has a uniform background, and its forces no correction for that. Each run began with a rough one in PBEsol, from neutral atoms, whose mismatch in charge can set off a BRMIX warning there. The form and spin that it starts from were the lowest at this charge in HSE06, in a search of many sites, shapes and spins in our DFT code, on an earlier build, in which this charge is stable for some Fermi levels. That leaves out states whose carrier spreads into the host's bands. Such a search misses a lower form in about 4% of cases. r²SCAN relaxed that start, and moved each light atom (N#2 and B#1) by ±0.02 Å along three axes. The other force constants began as the perfect supercell's in r²SCAN, with guessed springs for new bonds. Those that a local mode needs were then calculated, by further moves along it, until at least 95% of it lay along calculated moves. That analysis is by our own code. To compare methods, the screened hybrid HSE06 and the GGAs PBEsol and RPBE were each set to relax the defect in that cell, and to move it there along the highest of those modes, up to three (only the highest of a degenerate set), allowing for a small change in their shape. All keep that one lattice. Each method's own would change its values. There is no dispersion term, spin–orbit coupling, temperature or zero-point expansion of the lattice.", "lab_check": "For modes of heavier atoms, r²SCAN passed a check against 45 measured lines in semiconductors, with none in an oxide. It found no mode for one. Its harmonic values of the rest were 2.0% off on average and 9% at worst, and its changes between defects in one host were 8% off, with the right sign in 269 of the 270 that were over 3%. HSE06 was about 2% off, and PBEsol and RPBE 3 to 4% too low. Over both H and heavier atoms, 45 isotope shifts were 4.6% off. Most of the measured lines were read in abstracts, reviews and tables, and no mode in a gap of the host's bands was among them.", "known_error": "In 95 defects in oxides, nitrides and other crystals with wide gaps, a cell of about twice this size changed local modes by 0.5% on average and 2.6% at most, but for one that relaxed otherwise. A 2×2×2 k-mesh changed those of about 120 defects by 0.2% on average and 3% at most. Harder PAW files at 950 eV changed 115 defects' modes by 0.5% on average and 7% at most. Moving every atom changed three defects' by at most 0.2%. A mode near a band's edge can count as local in one cell and not in another, and one can be missed if it's weakly localised, above all in a gap, or if it lies mostly on a displaced neighbour. Under 1,000 cm⁻¹ HSE06's values, which come from its forces, are now and then rough. ", "definitions": "A local mode here lies outside the perfect crystal's phonon bands (over 1% above their top, or in a gap and 2.5% clear of them), and has at least 30% of its kinetic energy on the light atoms and their neighbours. The defect's other atoms may have modes of their own, which are given apart, and only where they were calculated and lie over 2% above the bands. The point group is that of the atoms within about 3 Å of the defect, to 0.05 Å. Modes that it makes degenerate are given as one, at their mean, since the cell's shape and its k-points can split them, and can lower the point group too. Wavenumbers are harmonic unless they're called anharmonic, and are for each element's commonest isotope. Whether a mode shows in infrared absorption or Raman scattering isn't calculated. A light atom's force constants and own wavenumbers are with every other atom held, along its three principal axes, and aren't lines of a spectrum. Its quartiles are those of the wavenumbers among which its kinetic energy along that axis is shared once all atoms move. Inside the host's bands these are rough, since they rest mostly on the perfect crystal's force constants, and are no sharp lines. A small v is a vacancy.", "notes": ["In its shape's description a list of an atom's neighbours stops at twelve, so more can lie within its range of lengths."], "structure_in_r²SCAN": {"shape": "One B lies 0.82 Å from a 6-fold site of Mg, with 1 N at 1.33 Å, 4 O at 2.50 Å and 7 Mg at 2.50 to 2.99 Å. One N lies on a 6-fold site of O, with 1 B at 1.33 Å and 5 Mg at 2.06 to 2.17 Å. Those two atoms are 1.33 Å apart.", "point_group": "C4v", "atoms_Å": {"B#1": "0.000 0.000 0.000", "N#2": "0.000 0.000 1.331", "Mg#3": "-0.001 0.000 3.394", "Mg#4": "-2.172 0.006 1.242", "Mg#5": "2.171 -0.005 1.243", "Mg#6": "-0.006 -2.171 1.243", "Mg#7": "0.005 2.171 1.242", "O#8": "0.004 2.357 -0.827", "O#9": "-0.006 -2.357 -0.826", "O#10": "2.359 -0.006 -0.826", "O#11": "-2.360 0.006 -0.827", "Mg#12": "2.037 2.032 -0.814", "Mg#13": "-2.038 -2.032 -0.814", "Mg#14": "2.032 -2.037 -0.814"}, "largest_force_left_eV/Å": 0.009}, "electrons_in_r²SCAN": {"net_spin_μB": 0, "least_gap_within_one_spin_at_the_k_point_eV": 2.54, "energies_of_other_net_spins_above_it_unrelaxed_eV": {"2 μB": 2.08}}, "top_of_the_host's_phonon_bands_in_r²SCAN": "703 cm⁻¹, from the force constants of a perfect cell of 160 sites. Those lack the long-range field of the longest longitudinal optical waves, which may lie higher, or in a gap. Without that field a gap among the optical bands can also close, and a mode in it then isn't listed.", "local_modes": [{"r²SCAN_wavenumber_cm⁻¹": 1430, "degeneracy": 1, "lies": "104% above the host's phonon bands", "motion": "It mainly stretches B#1–N#2.", "shares_of_its_kinetic_energy": {"N#2": 0.52, "B#1": 0.47}, "moves_for_a_longest_of_1": {"B#1": "0.00 0.00 -1.00", "N#2": "0.00 0.00 0.93"}, "changes_of_bonds_with_those_moves": {"B#1–N#2": 1.93, "N#2–Mg#3": -0.95, "B#1–O#9": -0.31, "B#1–O#8": -0.31, "B#1–O#10": -0.31, "B#1–O#11": -0.31, "B#1–Mg#5": 0.5, "B#1–Mg#6": 0.5, "B#1–Mg#7": 0.5, "B#1–Mg#4": 0.5, "B#1–Mg#12": -0.28, "B#1–Mg#14": -0.28, "B#1–Mg#13": -0.28}, "direction_of_N#2's_move": "0° from a ⟨100⟩ direction", "isotopes_in_r²SCAN": [{"change": "¹⁵N in place of ¹⁴N at N#2", "wavenumber_cm⁻¹": 1405, "shift_cm⁻¹": -25.0}, {"change": "¹⁰B in place of ¹¹B at B#1", "wavenumber_cm⁻¹": 1463, "shift_cm⁻¹": 33.2}], "by_method_cm⁻¹": {"r²SCAN": 1430, "HSE06": 1455, "PBEsol": 1349, "RPBE": 1340}, "methods'_range_as_%_of_their_mean": 8.2}], "light_atoms_in_r²SCAN": [{"atom": "N#2", "neighbours_Å": {"B#1": 1.331, "Mg#3": 2.064, "Mg#7": 2.173, "Mg#6": 2.173, "Mg#5": 2.173, "Mg#4": 2.173}, "principal_axes": [{"axis": "0.00 0.00 1.00", "force_constant_eV/Å²": 57.3, "own_wavenumber_cm⁻¹": 1055, "quartiles_cm⁻¹": [240, 1430, 1430]}, {"axis": "0.72 -0.70 0.00", "force_constant_eV/Å²": 9.97, "own_wavenumber_cm⁻¹": 440, "quartiles_cm⁻¹": [350, 440, 510]}, {"axis": "0.70 0.72 0.00", "force_constant_eV/Å²": 9.95, "own_wavenumber_cm⁻¹": 440, "quartiles_cm⁻¹": [350, 430, 510]}]}, {"atom": "B#1", "neighbours_Å": {"N#2": 1.331, "O#9": 2.498, "O#8": 2.498, "O#10": 2.499, "O#11": 2.501, "Mg#5": 2.501, "Mg#6": 2.501, "Mg#7": 2.501, "Mg#4": 2.502, "Mg#12": 2.99, "Mg#14": 2.99, "Mg#13": 2.99}, "principal_axes": [{"axis": "0.00 0.00 1.00", "force_constant_eV/Å²": 41.1, "own_wavenumber_cm⁻¹": 1007, "quartiles_cm⁻¹": [240, 520, 1430]}, {"axis": "-0.21 0.98 0.00", "force_constant_eV/Å²": 9.12, "own_wavenumber_cm⁻¹": 475, "quartiles_cm⁻¹": [350, 500, 580]}, {"axis": "0.98 0.21 0.00", "force_constant_eV/Å²": 9.06, "own_wavenumber_cm⁻¹": 473, "quartiles_cm⁻¹": [350, 500, 580]}]}], "bonds_by_method_Å": {"B#1–N#2": {"r²SCAN": 1.331, "HSE06": 1.328, "PBEsol": 1.351, "RPBE": 1.354}}, "host_crystal": {"primitive_cell_Å": ["2.1019 -2.1019 0.0000", "-2.1019 0.0000 -2.1019", "2.1019 2.1019 0.0000"], "supercell_matrices": {"78 sites": [[-1, 3, 1], [1, 3, 4], [4, 3, 2]]}}, "run_times": ["r²SCAN relaxation, force constants and local modes, in VASP, in the small cell (78 atoms): 1,649 s on 16 vCPUs (AMD EPYC).", "HSE06 relaxation and displacements, in VASP, in the small cell (78 atoms): 683 s on 32 vCPUs (AMD EPYC).", "PBEsol relaxation and displacements, in VASP, in the small cell (78 atoms): 175 s on 16 vCPUs (Intel Xeon).", "RPBE relaxation and displacements, in VASP, in the small cell (78 atoms): 194 s on 16 vCPUs (AMD EPYC).", "r²SCAN single point at another spin, in VASP, in the small cell (78 atoms): 110 s on 16 vCPUs (Intel Xeon)."]}